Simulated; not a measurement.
{"formula": "FrCu3S2", "space_group": "P-3m1", "property": "effective masses", "method": {"name": "r²SCAN+rVV10 without spin–orbit coupling or phonons, as the bare bands' conductivity masses, averaged over each edge's carriers at 300 K", "program": "The DFT code and BoltzTraP2 26.3.1", "known_error": "In our tests against HSE06 with spin–orbit coupling, r²SCAN's mean masses were 8% off for the electrons of 12 semiconductors and 13% off for the holes of nine, which were mostly too light."}, "notes": ["A carrier's mass is the harmonic mean over directions.", "The distance to the next band is the least at one k-point, among the states within 0.1 eV of the edge.", "Spin–orbit coupling on its heavy atoms can change the masses markedly.", "Spin–orbit coupling splits a degenerate valence top, and can make the holes' density-of-states mass lighter.", "The remaining notes are on the crystal's structure and ground state.", "Nearly all the compounds of Fr from which the hull is built are copies of like elements' compounds, so a missing competing phase is likelier than usual.", "r²SCAN+rVV10 puts Cu's and Ag's filled d levels too high, so such a compound's gap is typically 0.6 to 1.1 eV too narrow, and can close."], "structure": {"cell": {"a": 5.321, "c": 6.667}, "sites": [["Fr", "1a", 0, 0, 0], ["Cu", "3f", 0.5, 0, 0.5], ["S", "2d", "1/3", "2/3", 0.2732]], "relaxed_in": "r²SCAN+rVV10", "starting_structure": "a guess, made by putting other elements into another crystal's structure, with its cell estimated from like compounds, by learned potentials and a fit to DFT's volumes"}, "values": {"electron_mass_mₑ": 0.45, "electron_masses_by_direction_mₑ": {"in the ab plane": 0.39, "along c": 0.64}, "electron_density_of_states_mass_mₑ": 1.2, "effective_density_of_conduction_states_at_300_K_per_cm3": 3.3e+19, "conduction_bottom_at": "M", "distance_to_the_next_conduction_band_eV": 1.69, "hole_mass_mₑ": 0.96, "hole_masses_by_direction_mₑ": {"in the ab plane": 0.73, "along c": 2.6}, "hole_density_of_states_mass_mₑ": 1.7, "effective_density_of_valence_states_at_300_K_per_cm3": 5.4e+19, "valence_top_at": "A", "distance_to_the_next_valence_band_eV": 0.0}, "ground_state": {"method": "r²SCAN+rVV10", "program": "dft", "energy_above_hull_meV_per_atom": 11, "magnetic_order": "none"}, "notes_on_the_results": {"notes": ["Two bands meet at the valence top, to within 5 meV."]}, "run_times": {"this_property": ["r²SCAN+rVV10 single point with band energies, 2 runs (6 atoms, 72 k-points): 19 s (bands at 50 k-points) and 32 s (bands at 129 k-points) on 4 vCPUs (Intel Xeon).", "r²SCAN+rVV10 single point with band energies, 4 runs (6 atoms, 72 k-points): from 6 s (bands at 212 k-points) to 18 s (bands at 320 k-points) on 16 vCPUs, summing to 47 s.", "BoltzTraP2, band interpolation and Boltzmann transport (6 atoms, 3 bands, 604 irreducible k-points): 25 s on 4 vCPUs (Intel Xeon).", "Together these used 18 vCPU-minutes."]}}